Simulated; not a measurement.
{"series": "Pairs of Ta on a site of Hf with a defect on a site of Hf in polar Hf0.5Zr0.5O2 with its cations ordered, at the charge 0", "what_changes": "the partner", "about": "These values are gathered from the members' own records, and the series may have further members that aren't given here. A pair of members is compared in the methods that have both. The methods disagree on it if two put it in opposite orders, each by more than any stated margin, and it's otherwise too close to tell if one is within that margin. Signs are counted likewise. A percentage is null where the mean size is within the margin. Agreement between methods doesn't show that they're right.", "quantities": [{"quantity": "the relaxation volume, in Å³", "methods_and_checks": ["Plane-wave PAW DFT, from supercells' stresses, with each method on its own lattice. Against measurements, and as a share of their mean size, HSE06 missed the volumes of 12 dopants in Si, Ge, GaAs and diamond by 20% on average, the pressure shifts of 16 levels in Si, Ge, GaAs and InP by 19%, and the traceless dipoles of 6 defects in Si and diamond by 26%, with every clear sign right. Most of those levels' shifts are largely the band's own. No other host was checked, and so no oxide or nitride."], "members": [{"member": "Al on a site of Hf", "HSE06": -6.2, "DD-r²SCAN": -6.4, "r²SCAN": -6.0}, {"member": "Ga on a site of Hf", "HSE06": -4.2, "DD-r²SCAN": -4.6, "r²SCAN": -4.0}, {"member": "La on a site of Hf", "HSE06": 10.7, "DD-r²SCAN": 10.7, "r²SCAN": 11.1}, {"member": "Mg on a site of Hf", "HSE06": -2.1, "DD-r²SCAN": -2.3, "r²SCAN": -2.3}, {"member": "Sc on a site of Hf", "HSE06": -3.2, "DD-r²SCAN": -3.1, "r²SCAN": -2.9}, {"member": "Y on a site of Hf", "HSE06": 3.4, "DD-r²SCAN": 3.5, "r²SCAN": 3.7}], "agreement": {"margin": 0.7, "all methods": {"on_each_member's_sign": {"agree": 6, "disagree": 0}, "on_each_pair's_order": {"agree": 14, "disagree": 0, "too_close_to_tell": 1}}, "DD-r²SCAN against HSE06": {"on_each_member's_sign": {"agree": 6, "disagree": 0}, "on_each_pair's_order": {"agree": 15, "disagree": 0}, "mean_difference": -0.1, "mean_absolute_difference_as_percent_of_the_mean_size": 3.4, "mean_absolute_difference_in_changes_between_members_as_percent_of_their_mean_size": 3.3}, "r²SCAN against HSE06": {"on_each_member's_sign": {"agree": 6, "disagree": 0}, "on_each_pair's_order": {"agree": 14, "disagree": 0, "too_close_to_tell": 1}, "mean_difference": 0.2, "mean_absolute_difference_as_percent_of_the_mean_size": 5.4, "mean_absolute_difference_in_changes_between_members_as_percent_of_their_mean_size": 3.1}}}]}